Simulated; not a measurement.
{"formula": "GdLu(PO4)2", "space_group": "I-4m2", "property": "effective masses", "method": {"name": "r²SCAN without spin–orbit coupling or phonons, as the bare bands' conductivity masses, averaged over each edge's carriers at 300 K", "program": "The DFT code and BoltzTraP2 26.3.1"}, "notes": ["A carrier's mass is the harmonic mean over directions.", "The distance to the next band is the least at one k-point, among the states within 0.1 eV of the edge.", "A density-of-states mass is that of one band with both spins which would hold as many carriers.", "Spin–orbit coupling on its heavy atoms can change the masses markedly.", "r²SCAN puts lutetium's filled 4f level too high, so it may form the valence top here or mix into it, where a real crystal's doesn't.", "The moments are held in their order, which a real crystal may have lost at 300 K. Another order, even of nearly the same energy, can halve or double a heavy mass.", "Values are capped at 50 mₑ. A heavier mass is only rough, and the interpolation's noise can make it far too light.", "Coordinates of k are in the reciprocal axes of the conventional cell.", "The remaining notes are on the crystal's structure and ground state.", "The gap in r²SCAN is typically 20 to 30% too narrow, by our tests.", "r²SCAN can choose the wrong magnetic order, or give one to a crystal that really has none."], "caution": "Some of these results are doubtful; see the notes after them.", "structure": {"cell": {"a": 6.896, "c": 6.025}, "sites": [["Gd", "2a", 0, 0, 0], ["Lu", "2c", 0, 0.5, 0.25], ["P", "2b", 0, 0, 0.5], ["P", "2d", 0, 0.5, 0.75], ["O", "8i", 0.177, 0, 0.6569], ["O", "8i", 0.3273, 0, 0.0882]], "relaxed_in": "r²SCAN", "starting_structure": "a guess, made by putting other elements into another crystal's structure, and relaxing or resizing it with learned potentials"}, "values": {"electron_mass_mₑ": "over 50", "electron_masses_by_direction_mₑ": {"in the ab plane": "over 50", "along c": "over 50"}, "electron_density_of_states_mass_mₑ": "over 50", "conduction_bottom_at": "zone-boundary point k = (0.5, 0, 0.5)", "distance_to_the_next_conduction_band_of_its_spin_eV": 0.0, "distance_to_the_conduction_bottom_of_the_other_spin_eV": 1.29, "hole_mass_mₑ": 3.4, "hole_masses_by_direction_mₑ": {"in the ab plane": 2.7, "along c": 7.7}, "hole_density_of_states_mass_mₑ": 4.6, "effective_density_of_valence_states_at_300_K_per_cm3": 2.5e+20, "valence_top_at": "Γ", "distance_to_the_next_valence_band_of_its_spin_eV": 0.0, "distance_to_the_valence_top_of_the_other_spin_eV": 0.01}, "ground_state": {"method": "r²SCAN", "program": "dft", "energy_above_hull_meV_per_atom": 8, "magnetic_order": "ferromagnetic", "kind_of_order_is_decided_in_this_method": false}, "notes_on_the_results": {"notes": ["Electrons, whose edge lies at the zone-boundary point k = (0.5, 0, 0.5): 320 mₑ in the ab plane and 170 along c, with a harmonic mean of 240. Their density-of-states mass, that of one band with both spins which would hold as many carriers as all their valleys do, is 54 mₑ. At the edge's own wavevector, the next band of its spin lies 0.01 eV higher. Among the states within 0.1 eV of the edge, that vertical distance falls to zero. The other spin's edge lies about 1.29 eV higher.", "HSE06 puts the conduction bottom at Γ, so the electrons' masses may differ from these.", "The conduction bottom is probably gadolinium's empty 4f level, as it chiefly was in 161 of the 162 similar crystals with such heavy electrons whose edges we analysed. The electrons' masses then depend strongly on where that level falls, and in one repeat a second code's was nearly three times as heavy.", "The remaining notes are on the crystal's structure and ground state.", "The magnetic order is undecided, since the lowest states are too close to rank with confidence."], "on_the_method": {"known_error": "We have no test on magnets or on bands as narrow as its electrons' and holes', whose masses depend strongly on the functional, and whose real carriers often hop as small polarons."}}, "run_times": {"this_property": ["r²SCAN single point with band energies, 5 runs (12 atoms, 256 k-points, spin-polarised): from 25 s (bands at 40 k-points) to 59 s (bands at 320 k-points) on 16 vCPUs (Intel Xeon), summing to 3.7 min.", "BoltzTraP2, band interpolation and Boltzmann transport (12 atoms, 15 bands, 474 irreducible k-points): 11 s on 4 vCPUs (AMD EPYC).", "Together these used 60 vCPU-minutes."]}}